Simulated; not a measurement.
{"property": "nucleation of a metal on a surface: a small cluster", "metal": "Ru", "atoms": 3, "substrate": "bare bixbyite In₂O₃(111)", "series": ["Ru clusters on bare bixbyite In₂O₃(111), by the number of atoms", "Clusters of 3 atoms on bare bixbyite In₂O₃(111), by the metal", "Clusters of 3 Ru atoms, by the substrate"], "slab": "The slab was cut from the bulk crystal, with 3 trilayers, of which the lowest is held. Its back is bare and relaxed. Its cell has 120 atoms. A metal can give electrons to this oxide's low empty band. Its energies would then depend more on the cell, the k-mesh and any self-trapping, which weren't tested here.", "method": "Plane-wave PAW DFT, with a dipole correction, a 2×2 k-mesh and 0.03 eV of Gaussian smearing, from which the energies are extrapolated to none. r²SCAN+rVV10 (cutoff 570 eV) chose the structures. PBEsol (510 eV) and rev-vdW-DF2 (510 eV) relaxed those again wherever they give a value, with no wider search. All are on r²SCAN+rVV10's lattice. In the DFT code each final energy had a search for lower electronic states with collinear spins, which doesn't try every magnetic order. There is no spin–orbit, zero-point or thermal term, and no vibrations were calculated. The free atom is in each method's lowest state, which needn't be the real atom's.", "search": "The learned potentials PET-MAD-S v1.6.0 and PET-OMat-S v1.0.0 (with D3) and a third one relaxed 530 random, grown and altered starts, and any that split or came within 4.3 Å of its periodic image was dropped. r²SCAN+rVV10 at 450 eV on a 1×1 k-mesh shifted off Γ began to relax 9 of their low structures, and went on with 1, of which 1 had the full settings. A potential also chose some of the relaxations' steps, but every structure here ends on DFT's own forces (at most 0.06 eV/Å, or 0.08 in the other relaxed methods).", "definitions": "On the learned potentials most of this metal's clusters break bonds of this surface, so flat and heaped ones aren't compared. The energies are of the lowest structure that was met by relaxing clusters onto the surface, and include any reaction, so the binding against free atoms is only a lower bound. A positive binding is a gain.", "known_errors": "This method missed our own marks against measurements. In r²SCAN+rVV10, dimers' binding on metals had a median error of 47% (0.09 eV; always guessing the measured median gives 34%), too strong in 6 of 14, with the right sign in 10 of 11 changes over 0.1 eV. Lone atoms' binding, nearly all on metals, had a median error of 26% (0.53 eV; always guessing the measured median gives 15%), too strong in 21 of 26, with the right sign in 48 of 62 changes over 0.1 eV. Whether the flat cluster of six is the lower gave the observed wetting in 50 of 59 pairs, and wrongly said 'wets' in 9 and 'does not wet' in 0, while guessing that metals alone are wetted gets 50. No nitride, silica or passivated face was among these. A search of twice the effort from another seed, on 5 random pairs of this sort, ended over 0.1 eV lower for 3 of 10 structures and as much higher for 1 (by at most 0.6 eV, or 4% of that one's binding against free atoms).", "doubts": ["Some of these results are doubtful; see the notes after them."], "energies_eV": {"energy per atom over the bulk metal": {"r²SCAN+rVV10": 2.1, "PBEsol": 1.89, "rev-vdW-DF2": 1.9}, "binding per atom, against free atoms": {"r²SCAN+rVV10": 4.57, "PBEsol": 5.88, "rev-vdW-DF2": 5.26}}, "structures_in_r²SCAN+rVV10": {"surface_cell_ang": [[14.32, 0.0], [-7.16, 12.4]], "lowest": {"shape": "planar", "distances_between_neighbours_ang": [2.39, 2.69, 2.8], "each_atom's_nearest_in_the_slab_ang": ["O 1.84, O 1.96", "O 1.96, O 1.96", "O 1.84, O 1.89"], "heights_over_the_clean_slab's_highest_atom_but_H_ang": [1.1, 0.68, 0.6], "slab_bonds_parted": {"In–O": 8}, "largest_move_of_a_slab_atom_but_H_ang": 2.43, "bader_charge_e": 1.56, "atoms'_Hirshfeld_moments_muB": [1.0, 0.7, -0.7], "moment_of_the_cell_muB": 1.2, "work_function_eV": 4.66, "binding_within_the_cluster_lifted_off_and_frozen_eV": 5.63, "binding_of_that_frozen_cluster_to_the_slab_eV": 8.08, "distance_to_its_periodic_image_ang": 11.6, "atoms_from_its_middle_ang": ["Ru -1.17 -0.74 0.30", "Ru -0.30 1.45 -0.11", "Ru 1.48 -0.71 -0.19"], "nearest_slab_atoms_ang": ["O -2.83 -1.50 0.05", "O 3.01 -1.66 -0.58", "O 0.40 0.10 1.13", "O -1.25 3.08 -0.66", "In -1.54 0.65 -2.19", "In 0.04 -2.06 -1.86", "In 2.00 1.28 -1.75", "O -1.88 -1.39 -2.76", "O 2.05 3.35 -1.21", "In 0.22 4.28 -1.65"]}}, "lone_adatom": {"in_r²SCAN+rVV10": {"each_atom's_nearest_in_the_slab_ang": ["O 1.86, O 2.06"], "heights_over_the_clean_slab's_highest_atom_but_H_ang": [0.4], "slab_bonds_parted": {"In–O": 2}, "largest_move_of_a_slab_atom_but_H_ang": 1.38, "bader_charge_e": 0.54, "atoms'_Hirshfeld_moments_muB": [1.6], "moment_of_the_cell_muB": 2.0, "highest_filled_and_lowest_empty_level_on_the_mesh_from_the_vacuum_eV": [-5.33, -5.09]}}, "free_atom's_unpaired_electrons": {"r²SCAN+rVV10": 4.0, "PBEsol": 4.0, "rev-vdW-DF2": 4.0, "HSE06+D3(BJ)": 4.0}, "bulk_metal_cohesive_energy_eV": {"r²SCAN+rVV10": 6.67, "PBEsol": 7.77, "rev-vdW-DF2": 7.16}, "clean_slab_in_r²SCAN+rVV10": {"band_edges_from_the_vacuum_on_a_3x3_mesh_through_Gamma_eV": [-6.5, -5.1]}, "other_runs": "Those of the lone adatom, the clean slab and the other references are in this pair's record of two atoms, and each smaller cluster's in its own.", "notes_on_the_results": {"doubts": ["Where a surface reacts, a wider search often finds a lower lone adatom, and this one has had none. So no binding of a lone adatom, or against one, is given.", "On the learned potentials, bonds of the slab parted under 62% of the clusters of four that were let down on it. Such structures are many, so a lower one may well have been missed, for the lone adatom too.", "The program questioned the state or energy of the lowest cluster of 2 in HSE06+D3(BJ) (dispersion_reference_change)."]}, "run_times": ["relaxations with a learned potential, and not DFT, 2 runs (123 atoms): 13 to 14 s each on one shared H100.", "search for a cluster's structures on the learned potential PET-MAD-S v1.6.0 (123 atoms): 1,901 s on 8 vCPUs (AMD EPYC).", "search for a cluster's structures on the learned potential PET-OMat-S v1.0.0 (123 atoms): 713 s on 8 vCPUs (Intel Xeon).", "r²SCAN+rVV10 points of a first look at a cluster, in the DFT code, 3 runs (123 atoms): 799 to 1,054 s each on 8 vCPUs (AMD EPYC 9755, Intel Xeon).", "relaxation of a cluster on the slab, with no result as it ran out of memory, 4 runs: 463 to 881 s each on 8 vCPUs (AMD EPYC 9755).", "r²SCAN+rVV10 points of a first look at a cluster (first steps chosen on PET-OMat-S v1.0.0, corrected to them), in the DFT code (123 atoms): 345 s on 16 vCPUs (Intel Xeon 6975P-C).", "r²SCAN+rVV10 points of a first look at a cluster (first steps chosen on PET-MAD-S v1.6.0, corrected to them), in the DFT code (123 atoms): 374 s on 16 vCPUs (Intel Xeon 6975P-C).", "r²SCAN+rVV10 points of a first look at a cluster (first steps chosen on PET-OMat-S v1.0.0, corrected to them), in the DFT code (123 atoms): 1,131 s on 8 vCPUs (AMD EPYC 9755).", "r²SCAN+rVV10 points of a first look at a cluster (first steps chosen on PET-MAD-S v1.6.0, corrected to them), in the DFT code (123 atoms): 695 s on 8 vCPUs (Intel Xeon).", "r²SCAN+rVV10 points of a first look at a cluster, in the DFT code, 2 runs (123 atoms): 487 to 591 s each on 16 vCPUs (Intel Xeon).", "r²SCAN+rVV10 points that relax a cluster (first steps chosen on PET-OMat-S v1.0.0, corrected to them), in the DFT code (123 atoms): 224 s on 8 vCPUs (Intel Xeon).", "r²SCAN+rVV10 points that relax a cluster, with the search for lower states (first steps chosen on PET-OMat-S v1.0.0, corrected to them), in the DFT code (123 atoms): 1,096 s on 16 vCPUs (AMD EPYC).", "PBEsol points that relax a cluster, with the search for lower states (first steps chosen on PET-OMat-S v1.0.0, corrected to them), in the DFT code (123 atoms): 467 s on 16 vCPUs (AMD EPYC).", "rev-vdW-DF2 points that relax a cluster, with the search for lower states (first steps chosen on PET-OMat-S v1.0.0, corrected to them), in the DFT code (123 atoms): 1,329 s on 16 vCPUs (Intel Xeon).", "r²SCAN+rVV10 single points of a cluster lifted off its slab, with the search for lower states, in the DFT code (3 atoms): 243 s on 8 vCPUs (AMD EPYC)."]}